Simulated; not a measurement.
{"material": "F-43m AlSb(110) on Pm-3m TlBr(110)", "family": "junctions of semiconductors and insulators", "design": {"substrate": "TlBr", "film": "AlSb", "fit": 1}, "method": "One abrupt interface between two stoichiometric slabs in vacuum, at 0 K, with the film strained to the substrate. Indices are on the axes of each space group's standard setting. Each crystal was relaxed beforehand in r²SCAN+rVV10 in VASP. The learned potential PET-MAD ranked its faces and endings, and with D3 chose the arrangement, and but for magnetic metals and some other magnets set the film's thinning and inner displacements and each slab's far face, which DFT holds as they are. r²SCAN+rVV10 in our DFT code (PAW, 480 eV, dipole correction) relaxed up to 6 Å on each side of the interface, and the same atoms of each slab alone, for up to three pairs of endings. The values are those of the pair with the highest work of separation less the cost of its two cuts, which is the potential's less what the bare slabs gain in DFT. Band edges are those of the unstrained bulk crystals in HSE06, plus any spin–orbit shift, lined up by the atoms' potentials in each slab's middle, and followed to the interface along any field there. The spin–orbit shifts of TlBr are HSE06's own, on that build. They're how far the whole zone's edges move, against the mean potential, when the coupling is turned on. The spin–orbit shifts of AlSb are from r²SCAN in VASP.", "check_against_measurements": {"summary": "The valence offsets were compared with published measurements on 103 pairs, whatever face was measured, and the conduction offsets on 40, many of them derived from measured gaps. They were 0.91 and 0.93 eV off (root mean square). Half of the valence offsets were within 0.38 eV, but 19 missed by over 1 eV, and the worst by 3.9 eV. Sorted afterwards, those with a face that is said to be made neutral by a partly filled plane, or with a warning of a field, did no better than predicting no change, and those with a gap of over 6 eV were about 1.2 eV off. The work and the dipole are unchecked. About a fifth of the library was added after this comparison: most of its magnets, ordered alloys and semimetals, every crystal of over 24 atoms, and those with Pr, Nd or a noble gas.", "properties": {"valence offset": {"bar": "missed, with a mean error in a change of 0.92 eV, against a bar of 0.35 and 1.76 for predicting no change", "least_change_taken_as_resolved": "0.95 eV"}, "conduction offset": {"bar": "missed, with a mean error in a change of 0.70 eV, against a bar of 0.35 and 1.42 for predicting no change", "least_change_taken_as_resolved": "0.95 eV"}}}, "known_limit": "Our DFT code often warns that a k-mesh, which is shifted off Γ, lacks the crystal's symmetry. For 107 bulk crystals with that warning, the HSE06 gaps were within 0.1 eV of VASP's. Its effect on the slabs is untested.", "warnings": ["Nothing tests how far the two crystals would react in time, or whether this interface could be grown. Other faces, endings or oxygen contents can give very different values."], "caution": "Some of these results are doubtful; see the notes after them.", "substrate": {"formula": "TlBr", "space_group": "Pm-3m", "lattice_lengths_A": [3.952, 3.952, 3.952], "face": "(110)", "cells_in_the_ending": 1, "outer_planes_before_relaxing": "TlBr, TlBr at 2.8 Å", "on_the_relaxed_bare_face": "each element's outermost atom lies at a depth of 0.0 Å for Br and 0.1 Å for Tl", "hse06_gap_eV": 1.81, "r2scan_rvv10_gap_without_spin_orbit_coupling_eV": 2.19, "spin_orbit_coupling_included": true, "bare_ionisation_energy_eV": 5.89, "bare_electron_affinity_eV": 4.09}, "film": {"formula": "AlSb", "space_group": "F-43m", "lattice_lengths_A": [6.165, 6.165, 6.165], "face": "(110)", "cells_in_the_ending": 1, "outer_planes_before_relaxing": "AlSb, AlSb at 2.2 Å", "on_the_relaxed_bare_face": "each element's outermost atom lies at a depth of 0.0 Å for Sb and 0.7 Å for Al", "note": "The lattice lengths are the unstrained crystal's, and the bare levels the strained film's.", "hse06_gap_eV": 1.55, "r2scan_rvv10_gap_without_spin_orbit_coupling_eV": 1.45, "spin_orbit_coupling_included": true, "bare_ionisation_energy_eV": 5.29, "bare_electron_affinity_eV": 3.73}, "fit": "3 cells of AlSb(110) on 4 of TlBr(110), with [1-1-2] along [001], in 88.4 Å² and 122 atoms; the film is strained by +4.7% and +4.7% in the plane and −2.5% along its normal", "values": {"valence_offset_eV": 1.35, "conduction_offset_eV": 1.1, "work_of_separation_J_per_m2": 0.4, "shortest_distance_across_A": 2.45, "interface_dipole_eV": 0.75, "alignment": "staggered (type II), with the lower conduction edge in TlBr and the higher valence edge in AlSb"}, "standard_errors": {}, "definitions": {"valence_offset_eV": "The film's valence edge less the substrate's.", "conduction_offset_eV": "The film's conduction edge less the substrate's.", "work_of_separation_J_per_m2": "The energy to part the interface into two relaxed slabs, with the film still strained.", "shortest_distance_across_A": "The shortest distance between an atom of the substrate and one of the film.", "interface_dipole_eV": "How far joining raises the film's levels against the substrate's, from where a common vacuum level puts them."}, "search": ["the learned potential PET-MAD, with D3's dispersion, relaxed 32 placings, and has a work of separation of 0.42 J/m² for this one", "TlBr ends, before relaxing and in one cell of its face, in TlBr, TlBr at 2.8 Å", "AlSb ends, before relaxing and in one cell of its face, in AlSb, AlSb at 2.2 Å"], "other_endings": [], "bonding": "shortest distance across 2.45 Å (Al–Br, the film's atom first); contacts within 1.17 times their covalent radii and 0.7 Å of both atoms' shortest: Al–Br 2.3 per nm² at 2.45 Å, Sb–Tl 2.3 per nm² at 3.14–3.22 Å", "structure": {"cell_A": [[7.905, 0.0, 0.0], [0.0, 11.179, 0.0], [0.0, 0.0, 56.0]], "symbols": "Tl Br Tl Br Tl Br Tl Br Tl Br Tl Br Tl Br Tl Br Tl Br Tl Br Tl Br Tl Br Tl Br Tl Br Tl Br Tl Br Tl Br Tl Br Tl Br Tl Br Tl Br Tl Br Tl Br Tl Br Tl Br Tl Br Tl Br Tl Br Al Sb Al Sb Al Sb Al Sb Al Sb Al Sb Al Sb Al Sb Al Sb Al Sb Al Sb Al Sb Al Sb Al Sb Al Sb Al Sb Al Sb Al Sb Al Sb Al Sb Al Sb Al Sb Al Sb Al Sb Al Sb Al Sb Al Sb Al Sb Al Sb Al Sb Al Sb Al Sb Al Sb", "substrate_atoms": 56, "positions_from_the_learned_potential_A": [[7.89, 5.58, 7.22], [1.96, 2.8, 7.23], [7.9, 2.8, 9.97], [1.97, 5.59, 9.97], [0.0, 0.0, 12.85], [1.98, 2.79, 12.85], [0.0, 2.79, 15.64], [1.98, 0.0, 15.64], [0.0, 0.0, 18.44], [1.98, 2.79, 18.44], [0.02, 2.66, 21.24], [1.99, 0.0, 21.3], [0.05, 9.85, 24.36], [1.81, 3.17, 23.88], [7.89, 11.17, 7.22], [1.96, 8.39, 7.23], [7.9, 8.39, 9.97], [1.97, 0.0, 9.97], [0.0, 5.59, 12.85], [1.98, 8.38, 12.85], [0.0, 8.38, 15.64], [1.98, 5.59, 15.64], [0.0, 5.59, 18.44], [1.98, 8.38, 18.44], [0.04, 8.17, 21.27], [2.02, 5.64, 21.04], [6.64, 4.41, 24.36], [0.52, 6.81, 24.45], [3.94, 5.58, 7.22], [5.91, 2.8, 7.23], [3.95, 2.8, 9.97], [5.92, 5.59, 9.97], [3.95, 0.0, 12.85], [5.93, 2.79, 12.85], [3.95, 2.79, 15.64], [5.93, 0.0, 15.64], [3.95, 0.0, 18.44], [5.93, 2.79, 18.44], [3.9, 2.72, 21.16], [5.92, 11.17, 21.37], [3.74, 0.78, 24.55], [6.75, 1.45, 25.68], [3.94, 11.17, 7.22], [5.91, 8.39, 7.23], [3.95, 8.39, 9.97], [5.92, 0.0, 9.97], [3.95, 5.59, 12.85], [5.93, 8.38, 12.85], [3.95, 8.38, 15.64], [5.93, 5.59, 15.64], [3.95, 5.59, 18.44], [5.93, 8.38, 18.44], [4.03, 8.56, 21.12], [5.9, 5.66, 21.29], [3.32, 5.85, 23.93], [4.55, 8.87, 25.31], [2.94, 4.31, 48.03], [5.27, 5.47, 48.78], [6.51, 4.6, 46.57], [6.45, 1.85, 46.5], [2.6, 4.58, 44.39], [5.19, 5.54, 44.39], [6.54, 4.58, 42.27], [6.5, 1.82, 42.27], [2.59, 4.58, 40.14], [5.18, 5.54, 40.14], [6.54, 4.58, 38.02], [6.5, 1.82, 38.02], [2.59, 4.58, 35.89], [5.18, 5.54, 35.9], [6.54, 4.58, 33.77], [6.5, 1.82, 33.77], [2.59, 4.58, 31.64], [5.19, 5.55, 31.64], [6.51, 4.59, 29.48], [6.44, 1.87, 29.64], [2.93, 4.32, 27.95], [5.25, 5.48, 27.28], [5.58, 8.04, 48.03], [7.9, 9.19, 48.78], [1.24, 8.33, 46.57], [1.18, 5.57, 46.5], [5.23, 8.3, 44.39], [7.83, 9.26, 44.39], [1.27, 8.31, 42.27], [1.23, 5.54, 42.27], [5.23, 8.31, 40.14], [7.82, 9.27, 40.14], [1.27, 8.31, 38.02], [1.23, 5.54, 38.02], [5.23, 8.31, 35.89], [7.82, 9.27, 35.9], [1.27, 8.31, 33.77], [1.23, 5.54, 33.77], [5.24, 8.31, 31.64], [7.83, 9.26, 31.64], [1.32, 8.33, 29.5], [1.19, 5.57, 29.51], [5.39, 8.22, 27.5], [7.87, 9.32, 27.47], [0.31, 0.59, 48.03], [2.63, 1.74, 48.78], [3.88, 0.87, 46.57], [3.82, 9.3, 46.5], [7.86, 0.85, 44.39], [2.56, 1.81, 44.39], [3.91, 0.85, 42.27], [3.86, 9.27, 42.27], [7.86, 0.85, 40.14], [2.55, 1.82, 40.14], [3.91, 0.85, 38.02], [3.86, 9.27, 38.02], [7.86, 0.85, 35.89], [2.55, 1.82, 35.9], [3.91, 0.85, 33.77], [3.86, 9.27, 33.77], [7.87, 0.85, 31.67], [2.54, 1.81, 31.66], [3.9, 0.83, 29.54], [3.89, 9.25, 29.5], [0.01, 0.81, 27.72], [2.56, 1.74, 27.42]], "relaxed_positions_A": [[7.89, 5.58, 7.22], [1.96, 2.8, 7.23], [7.9, 2.8, 9.97], [1.97, 5.59, 9.97], [0.0, 0.0, 12.85], [1.98, 2.79, 12.85], [0.0, 2.79, 15.64], [1.98, 0.0, 15.64], [0.0, 0.0, 18.44], [1.98, 2.79, 18.44], [0.01, 2.67, 21.25], [1.99, 0.0, 21.25], [0.04, 9.86, 24.33], [1.84, 3.18, 23.85], [7.89, 11.17, 7.22], [1.96, 8.39, 7.23], [7.9, 8.39, 9.97], [1.97, 0.0, 9.97], [0.0, 5.59, 12.85], [1.98, 8.38, 12.85], [0.0, 8.38, 15.64], [1.98, 5.59, 15.64], [0.0, 5.59, 18.44], [1.98, 8.38, 18.44], [0.03, 8.17, 21.26], [2.01, 5.63, 21.01], [6.6, 4.41, 24.35], [0.52, 6.8, 24.41], [3.94, 5.58, 7.22], [5.91, 2.8, 7.23], [3.95, 2.8, 9.97], [5.92, 5.59, 9.97], [3.95, 0.0, 12.85], [5.93, 2.79, 12.85], [3.95, 2.79, 15.64], [5.93, 0.0, 15.64], [3.95, 0.0, 18.44], [5.93, 2.79, 18.44], [3.9, 2.71, 21.19], [5.92, 11.15, 21.32], [3.75, 0.78, 24.52], [6.75, 1.44, 25.65], [3.94, 11.17, 7.22], [5.91, 8.39, 7.23], [3.95, 8.39, 9.97], [5.92, 0.0, 9.97], [3.95, 5.59, 12.85], [5.93, 8.38, 12.85], [3.95, 8.38, 15.64], [5.93, 5.59, 15.64], [3.95, 5.59, 18.44], [5.93, 8.38, 18.44], [4.01, 8.55, 21.13], [5.88, 5.67, 21.23], [3.34, 5.86, 23.9], [4.57, 8.88, 25.27], [2.95, 4.31, 48.02], [5.27, 5.47, 48.77], [6.52, 4.6, 46.56], [6.46, 1.85, 46.49], [2.6, 4.58, 44.39], [5.2, 5.54, 44.38], [6.55, 4.58, 42.26], [6.51, 1.82, 42.26], [2.6, 4.58, 40.14], [5.19, 5.54, 40.14], [6.55, 4.58, 38.01], [6.51, 1.82, 38.01], [2.6, 4.58, 35.89], [5.19, 5.54, 35.89], [6.55, 4.58, 33.76], [6.51, 1.82, 33.76], [2.59, 4.58, 31.63], [5.19, 5.56, 31.62], [6.51, 4.58, 29.48], [6.44, 1.86, 29.61], [2.92, 4.33, 27.9], [5.26, 5.49, 27.26], [5.58, 8.04, 48.02], [7.91, 9.19, 48.77], [1.25, 8.32, 46.56], [1.19, 5.57, 46.49], [5.24, 8.3, 44.39], [7.83, 9.26, 44.38], [1.28, 8.31, 42.26], [1.24, 5.54, 42.26], [5.23, 8.31, 40.14], [7.82, 9.27, 40.14], [1.28, 8.31, 38.01], [1.24, 5.54, 38.01], [5.23, 8.31, 35.89], [7.82, 9.27, 35.89], [1.28, 8.31, 33.76], [1.24, 5.54, 33.76], [5.23, 8.32, 31.62], [7.84, 9.26, 31.63], [1.32, 8.33, 29.49], [1.19, 5.57, 29.49], [5.39, 8.23, 27.49], [7.88, 9.3, 27.42], [0.32, 0.59, 48.02], [2.64, 1.74, 48.77], [3.89, 0.87, 46.56], [3.82, 9.3, 46.49], [7.87, 0.85, 44.39], [2.56, 1.81, 44.38], [3.92, 0.85, 42.26], [3.87, 9.27, 42.26], [7.87, 0.85, 40.14], [2.55, 1.82, 40.14], [3.92, 0.85, 38.01], [3.87, 9.27, 38.01], [7.87, 0.85, 35.89], [2.55, 1.82, 35.89], [3.92, 0.85, 33.76], [3.87, 9.27, 33.76], [7.87, 0.85, 31.66], [2.55, 1.81, 31.65], [3.89, 0.84, 29.52], [3.89, 9.26, 29.48], [0.02, 0.79, 27.7], [2.57, 1.73, 27.37]], "largest_force_eV_per_A": 0.042}, "notes_on_the_results": {"warnings": ["The joined cell has rearranged, moving an atom of Br in TlBr by 2.3 Å, and another search could end elsewhere.", "The crystals have begun to react or mix, and the values include that. These atoms have lost at least half of their shortest bonds to their own crystal, and are bonded to the other: 1 Br of TlBr (from Tl to Al).", "The comparison with measurements had no search of the whole zone, and took every spin–orbit shift from r²SCAN, so it doesn't test how the edges of TlBr are found here."]}, "run_times": ["structure search with the learned potential PET-MAD and D3 (122 atoms): 147 s on 16 vCPUs (AMD EPYC).", "r²SCAN+rVV10 potentials and edges of a bulk crystal in our DFT code, 2 runs (2 atoms): 5 to 8 s each on 16 vCPUs (AMD EPYC, Intel Xeon).", "HSE06 band edges of a bulk crystal in our DFT code, 2 runs (2 atoms): 5 to 15 s each on 16 vCPUs (AMD EPYC).", "r²SCAN+rVV10 relaxation of a slab in our DFT code, 3 runs (56 to 122 atoms): 28 to 194 s each on 16 vCPUs (AMD EPYC, Intel Xeon).", "r²SCAN+rVV10 single point of a slab in our DFT code, 3 runs (56 to 122 atoms): 19 to 170 s each on 16 vCPUs (AMD EPYC, Intel Xeon).", "HSE06 band edges of TlBr, at listed points and over the zone, in our DFT code (2 atoms): 7 s on 16 vCPUs (AMD EPYC).", "HSE06 band edges of TlBr over the zone, without and with spin–orbit coupling, each started from r²SCAN, in our DFT code (2 atoms): 58 s on 16 vCPUs (Intel Xeon).", "HSE06 band edges of AlSb, at listed points and over the zone, in our DFT code (2 atoms): 10 s on 16 vCPUs (AMD EPYC)."]}